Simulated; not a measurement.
{"subject": "Diffusion of Cu's own atoms along the coincidence interface of Cu(111) with N-terminated TiN(111)", "series": ["Solutes and the host's own atoms diffusing along the coincidence interface of Cu(111) with N-terminated TiN(111), in which the moving element changes", "Diffusion of the host's own atoms along interfaces of Cu (fcc), in which the liner or cap changes"], "method": "Plane-wave PAW r²SCAN, at a cutoff of 510 eV, with no spin–orbit coupling, zero-point energy, tunnelling or entropy. The periodic cell has 147 sites and one defect, 8.8 Å from its images. Its size is fixed, as are the atoms at its second interface, 14.0 Å away through the Cu and 8.9 Å on the other side. The perfect crystal's cell has 108 sites, and meshes that are about as dense. A learned potential proposed the defect's forms and the hops between them, some of several atoms at once, from 4.5 Å into the Cu, where heights are negative, to 1.0 Å beyond the interface. An optimiser of ours then relaxed on r²SCAN's forces the forms that might be lowest, and the forms and saddles of the lowest routes, aiming at 0.03 eV/Å, on 6 k-points and with a Gaussian smearing of 0.25 eV. Those runs had no spin. Each relaxed hop was traced from end to end, in steps that move no atom by more than about 1 Å, so a short one may have no points but its ends and its top. No frequencies were calculated. Each energy is a single point on 36 k-points, with a search for lower electronic states, extrapolated from a smearing of 0.15 eV. There the program solves a few k-points and interpolates to the rest, and the search's trials take a coarser mesh. The other methods are such single points on r²SCAN's deciding structures, on 36 k-points, scaled to their own volume of Cu: PBEsol (480 eV, lengths × 0.9964) and RPBE (480 eV, lengths × 1.0269). Lengths, charges and moments are r²SCAN's. A route is a chain of hops that carries the defect on without end, at least partly along the named direction, and its migration barrier is its highest point over that defect's lowest form. An activation energy adds the cost of forming that defect, with the host's atoms taken from or given to the perfect crystal.", "known_errors": "In random cases without a gap, a second search, twice as hard and on another potential, changed the easiest direction's value by 0.03 eV on average (2% of the mean value), and by over 0.1 eV in 4 of 32, and the other direction's by 0.02 eV on average (1% of the mean value), and by over 0.1 eV in 3 of 32. In tests, mostly of metals' grain boundaries, a new search in a cell of about twice the area changed the easiest direction's value by 0.15 eV on average (8% of the mean value), and by over 0.1 eV in 7 of 12, and the other direction's by 0.13 eV on average (6% of the mean value), and by over 0.1 eV in 3 of 11. One ordered boundary or interface at 0 K isn't a real one, which is more disordered and has many routes.", "lab_check": "This sort missed its lab check, of activation energies along wires' interfaces. Differences between liners or caps were off by 0.39 eV, or 128% of their measured size. Real liners and caps are often amorphous, and ours are crystals.", "clean_interface": {"method": "r²SCAN", "surface_cells_of_wire_and_partner": [4, 3], "angle_between_their_shortest_lattice_vectors_deg": 30.0, "wire_strain_percent": 0, "partner_principal_strains_percent": [-2.4, -2.4], "wire_thickness_A": 14.0, "partner_thickness_A": 8.9, "wire_atoms_in_a_full_layer": 12, "wire_atoms_added_at_the_interface": 0, "wires_outer_layers": [{"atoms": 12, "spacing_from_the_partners_first_layer_A": 1.69}], "pairs_across_the_interface": {"Cu-N": {"shortest_A": 1.9, "within_2.44_A": {"pairs_per_nm2": 31.6, "mean_A": 2.13}}, "Cu-Ti": {"shortest_A": 2.81, "within_3.5_A": {"pairs_per_nm2": 27.1, "mean_A": 3.06}}}, "work_of_separation_J_m2": 2.07, "work_of_parting_one_layer_within_the_wire_J_m2": 3.47, "found_by": "learned potentials' searches over translations and the number of the wire's atoms, with the lowest forms relaxed in r²SCAN. The orientation and termination were chosen, and the interface was kept sharp."}, "doubts": ["Some of these results are doubtful; see the notes after them."], "in_the_perfect_crystal": [{"defect": "the Cu vacancy", "searched": {"PET-MAD": {"starts": 5, "forms": 1, "paths": 1}, "r²SCAN": {"forms": 1, "paths": 1}}, "forms": [{"form": "A", "emptiest_Cu_site_before_it_was_emptied": {"neighbours_A": {"Cu": [2.53, 2.53, 2.53, 2.53, 2.53, 2.53, 2.53, 2.53, 2.53, 2.53, 2.53, 2.53]}, "next_atom_beyond_those_A": 3.58, "Voronoi_volume_A3": 11.4}, "nearest_atom_to_that_site_now_A": 2.5, "over_the_lowest_form_eV": {"r²SCAN": 0.0}}], "formation_energy_eV": {"r²SCAN": 1.16, "PBEsol": 1.26, "RPBE": 1.01}, "main_hops": [{"hop": 1, "between_forms": ["A", "A"], "atoms_that_move_A": [["Cu", 2.47]], "Cu_at_the_top": {"neighbours_A": {"Cu": [2.34, 2.34, 2.34, 2.34, 2.71, 2.72, 2.72, 2.72]}, "next_atom_beyond_those_A": 3.31, "Voronoi_volume_A3": 14.4, "Bader_charge_e": 0.08}, "top_over_its_two_ends_eV": {"r²SCAN": [0.8, 0.8]}, "top_over_the_lowest_form_eV": {"r²SCAN": 0.8}}], "lowest_route_in_any_direction": {"hops_in_a_repeat": 1, "repeat_A": 2.53, "highest_hop": 1, "migration_barrier_eV": {"r²SCAN": 0.8, "PBEsol": 0.81, "RPBE": 0.69}}}, {"defect": "the Cu interstitial", "searched": {"PET-MAD": {"starts": 36, "forms": 2, "paths": 381}, "r²SCAN": {"forms": 1, "paths": 1, "further_tops_looked_at": 4}}, "forms": [{"form": "A", "Cu_atom_farthest_off_a_site": {"neighbours_A": {"Cu": [2.1, 2.23, 2.23, 2.23, 2.23, 2.5, 2.64, 2.64, 2.64, 2.64]}, "next_atom_beyond_those_A": 3.61, "Voronoi_volume_A3": 10.1, "from_the_nearest_Cu_site_A": 1.05, "Bader_charge_e": -0.12}, "host_atoms_well_off_their_sites": 2, "over_the_lowest_form_eV": {"r²SCAN": 0.0}}], "formation_energy_eV": {"r²SCAN": 3.5, "PBEsol": 3.63, "RPBE": 3.05}, "main_hops": [{"hop": 1, "between_forms": ["A", "A"], "atoms_that_move_A": [["Cu", 1.7], ["Cu", 1.7], ["Cu", 1.02], ["Cu", 1.01]], "Cu_at_the_top": {"neighbours_A": {"Cu": [2.13, 2.14, 2.21, 2.21, 2.32, 2.32, 2.59, 2.59]}, "next_atom_beyond_those_A": 3.11, "Voronoi_volume_A3": 10.1, "Bader_charge_e": -0.12}, "top_over_its_two_ends_eV": {"r²SCAN": [0.13, 0.13]}, "top_over_the_lowest_form_eV": {"r²SCAN": 0.13}}], "lowest_route_in_any_direction": {"hops_in_a_repeat": 2, "repeat_A": 7.15, "highest_hop": 1, "migration_barrier_eV": {"r²SCAN": 0.13, "PBEsol": 0.14, "RPBE": 0.12}}}], "at_the_interface": [{"defect": "the Cu vacancy", "searched": {"PET-MAD": {"starts": 20, "forms": 4, "paths": 13}, "r²SCAN": {"forms": 4, "paths": 2}}, "forms": [{"form": "A", "emptiest_Cu_site_before_it_was_emptied": {"height_A": -0.81, "neighbours_A": {"N": [2.17, 2.18]}, "next_atom_beyond_those_A": 2.51, "Voronoi_volume_A3": 10.9}, "nearest_atom_to_that_site_now_A": 2.19, "over_the_lowest_form_eV": {"r²SCAN": 0.0}}, {"form": "B", "emptiest_Cu_site_before_it_was_emptied": {"height_A": -0.96, "neighbours_A": {"N": [1.9], "Cu": [2.44, 2.44, 2.44, 2.51, 2.51, 2.51, 2.56, 2.56, 2.56]}, "next_atom_beyond_those_A": 3.3, "Voronoi_volume_A3": 10.6}, "nearest_atom_to_that_site_now_A": 1.89, "over_the_lowest_form_eV": {"r²SCAN": 0.44}}, {"form": "C", "emptiest_Cu_site_before_it_was_emptied": {"height_A": -2.91, "neighbours_A": {"Cu": [2.44, 2.51, 2.51, 2.52, 2.52, 2.52, 2.53, 2.53, 2.54, 2.55, 2.55, 2.56]}, "next_atom_beyond_those_A": 3.56, "Voronoi_volume_A3": 11.4}, "nearest_atom_to_that_site_now_A": 2.38, "over_the_lowest_form_eV": {"r²SCAN": 0.89}}, {"form": "D", "emptiest_Cu_site_before_it_was_emptied": {"height_A": -2.86, "neighbours_A": {"Cu": [2.52, 2.52, 2.52, 2.52, 2.52, 2.52, 2.53, 2.53, 2.53, 2.55, 2.55, 2.55]}, "next_atom_beyond_those_A": 3.49, "Voronoi_volume_A3": 11.5}, "nearest_atom_to_that_site_now_A": 2.45, "over_the_lowest_form_eV": {"r²SCAN": 0.94}}], "main_hops": [{"hop": 1, "between_forms": ["A", "A"], "atoms_that_move_A": [["Cu", 2.39]], "Cu_at_the_top": {"height_A": -0.97, "neighbours_A": {"N": [1.89]}, "next_atom_beyond_those_A": 2.3, "Voronoi_volume_A3": 13.5, "Bader_charge_e": 0.31}, "top_over_its_two_ends_eV": {"r²SCAN": [0.39, 0.39]}, "top_over_the_lowest_form_eV": {"r²SCAN": 0.39}}, {"hop": 2, "between_forms": ["A", "A"], "atoms_that_move_A": [["Cu", 2.39]], "Cu_at_the_top": {"height_A": -0.91, "neighbours_A": {"N": [1.9]}, "next_atom_beyond_those_A": 2.31, "Voronoi_volume_A3": 13.5, "Bader_charge_e": 0.33}, "top_over_its_two_ends_eV": {"r²SCAN": [0.48, 0.48]}, "top_over_the_lowest_form_eV": {"r²SCAN": 0.48}}], "lowest_route_along_[-101]": {"hops_in_a_repeat": 2, "repeat_A": {"[-101]": 2.53, "[1-21]": 4.38}, "highest_hop": 2, "migration_barrier_eV": {"r²SCAN": 0.48, "PBEsol": 0.56, "RPBE": 0.33}}, "lowest_route_along_[1-21]": {"hops_in_a_repeat": 2, "repeat_A": {"[-101]": 2.53, "[1-21]": 4.38}, "highest_hop": 2, "migration_barrier_eV": {"r²SCAN": 0.48, "PBEsol": 0.56, "RPBE": 0.33}}}, {"defect": "the Cu interstitial", "searched": {"PET-MAD": {"starts": 93, "forms": 13, "paths": 293}, "r²SCAN": {"forms": 3, "paths": 7, "further_tops_looked_at": 18}}, "forms": [{"form": "A", "Cu_atom_farthest_off_a_site": {"height_A": 0.05, "neighbours_A": {"N": [1.91, 1.93, 1.98], "Cu": [2.16, 2.32]}, "next_atom_beyond_those_A": 2.48, "Voronoi_volume_A3": 9.0, "from_the_nearest_Cu_site_A": 1.21, "Bader_charge_e": 0.46}, "host_atoms_well_off_their_sites": 2, "over_the_lowest_form_eV": {"r²SCAN": 0.0}}, {"form": "B", "Cu_atom_farthest_off_a_site": {"height_A": 0.05, "neighbours_A": {"N": [1.91, 1.93, 1.97], "Cu": [2.16, 2.32]}, "next_atom_beyond_those_A": 2.5, "Voronoi_volume_A3": 9.0, "from_the_nearest_Cu_site_A": 1.22, "Bader_charge_e": 0.47}, "host_atoms_well_off_their_sites": 2, "over_the_lowest_form_eV": {"r²SCAN": 0.0}}], "main_hops": [{"hop": 1, "between_forms": ["A", "B"], "atoms_that_move_A": [["Cu", 2.11], ["Cu", 1.4], ["Cu", 1.3]], "Cu_at_the_top": {"height_A": -2.12, "neighbours_A": {"Cu": [2.15, 2.16, 2.19, 2.25, 2.28, 2.34, 2.5]}, "next_atom_beyond_those_A": 2.78, "Voronoi_volume_A3": 10.1, "Bader_charge_e": -0.12}, "top_over_its_two_ends_eV": {"r²SCAN": [0.41, 0.4]}, "top_over_the_lowest_form_eV": {"r²SCAN": 0.41}}, {"hop": 2, "between_forms": ["A", "B"], "atoms_that_move_A": [["Cu", 2.47], ["Cu", 1.82], ["Cu", 1.51], ["Cu", 1.41], ["Cu", 1.24]], "Cu_at_the_top": {"height_A": -3.5, "neighbours_A": {"Cu": [2.16, 2.16, 2.2, 2.23, 2.33, 2.34, 2.51, 2.52]}, "next_atom_beyond_those_A": 3.06, "Voronoi_volume_A3": 10.2, "Bader_charge_e": -0.11}, "top_over_its_two_ends_eV": {"r²SCAN": [0.45, 0.44]}, "top_over_the_lowest_form_eV": {"r²SCAN": 0.45}}], "lowest_route_along_[-101]": {"hops_in_a_repeat": 2, "repeat_A": {"[-101]": 5.06, "[1-21]": 0.0}, "highest_hop": 2, "migration_barrier_eV": {"r²SCAN": 0.45, "PBEsol": 0.51, "RPBE": 0.45}}, "lowest_route_along_[1-21]": {"hops_in_a_repeat": 2, "repeat_A": {"[-101]": 2.53, "[1-21]": 4.38}, "highest_hop": 2, "migration_barrier_eV": {"r²SCAN": 0.45, "PBEsol": 0.51, "RPBE": 0.45}}}], "result": {"in the perfect crystal": {"carried_in_r²SCAN_by": "the Cu vacancy", "activation_energy_eV": {"r²SCAN": 1.96, "PBEsol": 2.07, "RPBE": 1.69}}, "along [-101]": {"carried_in_r²SCAN_by": "the Cu vacancy", "activation_energy_eV": {"r²SCAN": 0.77, "PBEsol": 1.02, "RPBE": 0.51}}, "along [1-21]": {"carried_in_r²SCAN_by": "the Cu vacancy", "activation_energy_eV": {"r²SCAN": 0.77, "PBEsol": 1.02, "RPBE": 0.51}}, "easiest_direction_less_the_perfect_crystal_eV": {"r²SCAN": -1.19, "PBEsol": -1.05, "RPBE": -1.18}, "agreement": "The methods agree on the sign. In r²SCAN, PBEsol and RPBE the activation energy is lower along the interface. They span 0.14 eV, or 12% of the largest.", "log10_rates": {"about": "The common logarithm of (kT/h) exp(−E/kT), per second, with that activation energy as E. The prefactor is assumed, and entropies and correlation are left out, so it may be off by a few powers of ten.", "at_100_C": {"easiest direction": {"r²SCAN": 2.5, "PBEsol": -0.9, "RPBE": 6.0, "spread": 6.9}, "perfect crystal": {"r²SCAN": -13.6, "PBEsol": -15.1, "RPBE": -9.9, "spread": 5.2}}, "at_400_C": {"easiest direction": {"r²SCAN": 7.4, "PBEsol": 5.5, "RPBE": 9.3, "spread": 3.8}, "perfect crystal": {"r²SCAN": -1.5, "PBEsol": -2.4, "RPBE": 0.5, "spread": 2.9}}}}, "structures": {"of": "the Cu vacancy, at the interface, relaxed in r²SCAN", "cell_A": [[7.5849, 4.3791, 0.0], [-7.5849, 4.3791, 0.0], [0.0, 0.0, 22.9093]], "interface_at_z_A": 11.45, "symbols": "Ti Ti Ti N N N Ti Ti Ti N N N Ti Ti Ti N N N Cu Cu Cu Cu Cu Cu Cu Cu Cu Cu Cu Cu N N N Ti Ti Ti N N N Ti Ti Ti N N N N N N Ti Ti Ti N N N Ti Ti Ti N N N N N N Ti Ti Ti N N N Ti Ti Ti N N N Cu Cu Cu Cu Cu Cu Cu Cu Cu Cu Cu Cu Cu Cu Cu Cu Cu Cu Cu Cu Cu Cu Cu Cu Cu Cu Cu Cu Cu Cu Cu Cu Cu Cu Cu Cu Cu Cu Cu Cu Cu Cu Cu Cu Cu Cu Cu Cu Cu Cu Cu Cu Cu Cu Cu Cu Cu Cu Cu Cu Cu Cu Cu Cu Cu Cu Cu Cu Cu Cu Cu", "lowest_form_A": [[1.69, 2.92, 18.44], [1.68, 0.01, 18.44], [4.21, 1.46, 18.44], [-0.0, 2.92, 19.38], [5.05, 0.01, 19.52], [2.52, 1.47, 19.52], [-0.84, 7.3, 18.44], [-0.85, 4.39, 18.44], [1.68, 5.84, 18.44], [-2.53, 7.3, 19.38], [2.52, 4.38, 19.52], [-0.0, 5.84, 19.52], [4.22, 7.3, 18.44], [4.21, 4.39, 18.44], [6.73, 5.84, 18.44], [2.52, 7.3, 19.38], [7.58, 4.38, 19.52], [5.05, 5.84, 19.52], [-0.0, 2.92, 21.28], [1.27, 0.71, 21.13], [3.8, 0.76, 21.13], [2.5, 2.93, 21.13], [-2.53, 7.3, 21.28], [-1.26, 5.09, 21.13], [1.27, 5.14, 21.13], [-0.03, 7.31, 21.13], [2.52, 7.3, 21.28], [3.8, 5.09, 21.13], [6.33, 5.14, 21.13], [5.03, 7.31, 21.13], [0.0, 2.92, 12.38], [5.06, 0.0, 12.26], [2.52, 1.43, 12.26], [3.38, 0.0, 13.35], [0.86, 1.46, 13.32], [3.34, 2.92, 13.23], [1.68, 0.0, 14.66], [4.2, 1.47, 14.65], [1.69, 2.92, 14.64], [2.53, 1.47, 15.88], [-0.01, 2.92, 15.88], [5.05, 0.0, 15.89], [0.84, 1.46, 17.11], [3.36, 2.92, 17.11], [3.37, 0.01, 17.12], [-2.53, 7.3, 12.38], [2.52, 4.42, 12.25], [-0.01, 5.85, 12.26], [0.86, 4.39, 13.32], [-1.68, 5.84, 13.34], [0.84, 7.3, 13.34], [-0.84, 4.39, 14.66], [1.68, 5.84, 14.66], [-0.85, 7.3, 14.66], [-0.01, 5.84, 15.89], [-2.54, 7.3, 15.88], [2.53, 4.38, 15.88], [-1.69, 5.84, 17.11], [0.84, 7.3, 17.11], [0.84, 4.38, 17.11], [2.52, 7.3, 12.4], [7.58, 4.38, 12.25], [5.06, 5.84, 12.27], [5.9, 4.39, 13.35], [3.38, 5.85, 13.35], [5.9, 7.3, 13.34], [4.2, 4.38, 14.65], [6.74, 5.84, 14.66], [4.22, 7.3, 14.66], [5.05, 5.85, 15.89], [2.53, 7.3, 15.89], [7.58, 4.39, 15.89], [3.37, 5.84, 17.12], [5.9, 7.3, 17.12], [5.9, 4.38, 17.11], [1.26, 2.18, 0.32], [2.53, 0.02, 0.32], [5.05, 0.0, 0.28], [3.77, 2.19, 0.32], [2.52, 1.46, 2.39], [1.26, 3.66, 2.38], [-1.28, 3.66, 2.38], [-0.01, 1.46, 2.38], [1.25, 0.74, 4.45], [-0.01, 2.92, 4.45], [2.52, 2.92, 4.45], [3.78, 0.74, 4.45], [2.52, 0.01, 6.51], [1.25, 2.19, 6.52], [3.78, 2.19, 6.52], [5.05, 0.0, 6.5], [1.26, 3.65, 8.56], [2.52, 1.48, 8.61], [-0.01, 1.45, 8.57], [-1.28, 3.66, 8.57], [3.73, 0.78, 10.68], [1.27, 0.8, 10.67], [0.0, 2.93, 10.5], [-1.27, 6.56, 0.32], [-0.0, 4.39, 0.32], [2.52, 4.38, 0.28], [1.24, 6.57, 0.32], [-0.01, 5.84, 2.39], [-1.27, 8.03, 2.38], [-3.8, 8.04, 2.38], [-2.54, 5.84, 2.38], [-1.28, 5.12, 4.44], [-2.54, 7.3, 4.45], [-0.01, 7.3, 4.44], [1.25, 5.12, 4.45], [-0.02, 4.39, 6.51], [-1.27, 6.57, 6.52], [1.25, 6.58, 6.52], [2.52, 4.39, 6.5], [-1.27, 8.03, 8.57], [-0.0, 5.84, 8.62], [-2.55, 5.83, 8.57], [-3.82, 8.04, 8.56], [0.02, 7.3, 10.67], [1.27, 5.05, 10.66], [-1.29, 5.13, 10.66], [-2.57, 7.31, 10.5], [3.79, 6.56, 0.32], [5.06, 4.39, 0.32], [7.58, 4.38, 0.28], [6.3, 6.57, 0.32], [5.04, 5.84, 2.39], [3.79, 8.04, 2.38], [1.25, 8.04, 2.38], [2.52, 5.84, 2.38], [3.78, 5.12, 4.45], [2.52, 7.3, 4.44], [5.05, 7.3, 4.44], [6.31, 5.11, 4.44], [5.05, 4.39, 6.51], [3.78, 6.58, 6.52], [6.3, 6.57, 6.52], [7.57, 4.38, 6.5], [3.79, 8.05, 8.58], [5.03, 5.84, 8.63], [2.51, 5.82, 8.57], [1.25, 8.05, 8.57], [5.05, 7.3, 10.68], [6.3, 5.1, 10.66], [3.73, 5.07, 10.68], [2.52, 7.3, 10.51]], "top_of_the_easiest_route_A": [[1.69, 2.92, 18.44], [1.68, 0.01, 18.44], [4.21, 1.46, 18.44], [-0.0, 2.92, 19.38], [5.05, 0.01, 19.52], [2.52, 1.47, 19.52], [-0.84, 7.3, 18.44], [-0.85, 4.39, 18.44], [1.68, 5.84, 18.44], [-2.53, 7.3, 19.38], [2.52, 4.38, 19.52], [-0.0, 5.84, 19.52], [4.22, 7.3, 18.44], [4.21, 4.39, 18.44], [6.73, 5.84, 18.44], [2.52, 7.3, 19.38], [7.58, 4.38, 19.52], [5.05, 5.84, 19.52], [-0.0, 2.92, 21.28], [1.27, 0.71, 21.13], [3.8, 0.76, 21.13], [2.5, 2.93, 21.13], [-2.53, 7.3, 21.28], [-1.26, 5.09, 21.13], [1.27, 5.14, 21.13], [-0.03, 7.31, 21.13], [2.52, 7.3, 21.28], [3.8, 5.09, 21.13], [6.33, 5.14, 21.13], [5.03, 7.31, 21.13], [0.02, 2.93, 12.38], [5.1, -0.0, 12.27], [2.52, 1.46, 12.3], [3.41, 0.01, 13.29], [0.86, 1.46, 13.33], [3.37, 2.94, 13.28], [1.7, 0.01, 14.66], [4.22, 1.47, 14.65], [1.7, 2.93, 14.66], [2.54, 1.47, 15.88], [0.0, 2.93, 15.89], [5.06, 0.01, 15.89], [0.85, 1.47, 17.11], [3.37, 2.93, 17.11], [3.37, 0.01, 17.12], [-2.51, 7.3, 12.38], [2.53, 4.42, 12.27], [0.01, 5.85, 12.27], [0.87, 4.39, 13.32], [-1.67, 5.83, 13.34], [0.85, 7.31, 13.33], [-0.83, 4.39, 14.67], [1.69, 5.85, 14.66], [-0.83, 7.3, 14.66], [0.0, 5.85, 15.89], [-2.53, 7.31, 15.88], [2.54, 4.39, 15.89], [-1.68, 5.85, 17.11], [0.84, 7.31, 17.11], [0.85, 4.39, 17.11], [2.54, 7.31, 12.38], [7.59, 4.39, 12.26], [5.07, 5.84, 12.28], [5.92, 4.39, 13.35], [3.39, 5.85, 13.35], [5.92, 7.3, 13.34], [4.22, 4.39, 14.66], [6.75, 5.84, 14.66], [4.23, 7.31, 14.66], [5.06, 5.85, 15.89], [2.54, 7.31, 15.89], [7.59, 4.39, 15.89], [3.37, 5.85, 17.12], [5.9, 7.31, 17.12], [5.9, 4.39, 17.12], [1.24, 2.18, 0.32], [2.51, 0.01, 0.32], [5.03, 0.0, 0.27], [3.76, 2.19, 0.32], [2.48, 1.45, 2.38], [1.22, 3.64, 2.37], [-1.32, 3.65, 2.37], [-0.05, 1.45, 2.36], [1.2, 0.71, 4.41], [-0.08, 2.91, 4.42], [2.47, 2.91, 4.43], [3.73, 0.72, 4.43], [2.45, -0.04, 6.45], [1.16, 2.18, 6.45], [3.71, 2.17, 6.49], [4.98, -0.01, 6.51], [1.19, 3.61, 8.55], [2.36, 1.4, 8.43], [-0.12, 1.44, 8.54], [-1.38, 3.64, 8.58], [3.16, 1.85, 10.55], [1.1, 0.68, 10.6], [-0.05, 2.91, 10.5], [-1.28, 6.56, 0.32], [-0.02, 4.39, 0.32], [2.5, 4.38, 0.27], [1.23, 6.57, 0.31], [-0.04, 5.83, 2.39], [-1.3, 8.02, 2.37], [-3.84, 8.02, 2.37], [-2.57, 5.83, 2.37], [-1.33, 5.1, 4.44], [-2.58, 7.29, 4.45], [-0.06, 7.28, 4.44], [1.2, 5.09, 4.44], [-0.09, 4.36, 6.51], [-1.34, 6.54, 6.52], [1.18, 6.53, 6.5], [2.46, 4.35, 6.51], [-1.31, 8.03, 8.54], [-0.1, 5.79, 8.63], [-2.67, 5.82, 8.61], [-3.91, 7.96, 8.62], [0.0, 7.24, 10.66], [1.2, 5.02, 10.66], [-1.41, 5.11, 10.67], [-2.43, 7.38, 10.5], [3.77, 6.56, 0.32], [5.04, 4.39, 0.32], [7.56, 4.38, 0.27], [6.28, 6.57, 0.31], [5.01, 5.83, 2.39], [3.75, 8.02, 2.37], [1.22, 8.02, 2.36], [2.48, 5.82, 2.37], [3.73, 5.09, 4.45], [2.46, 7.27, 4.42], [4.99, 7.29, 4.44], [6.26, 5.1, 4.44], [4.97, 4.37, 6.53], [3.71, 6.54, 6.51], [6.22, 6.55, 6.51], [7.51, 4.36, 6.48], [3.71, 8.03, 8.56], [4.93, 5.82, 8.64], [2.43, 5.79, 8.58], [1.18, 7.99, 8.54], [4.96, 7.35, 10.69], [6.22, 5.16, 10.66], [3.67, 5.04, 10.68], [2.49, 7.31, 10.5]]}, "notes_on_the_results": {"doubts": ["For the Cu interstitial, at the interface: in this narrow cell its displaced atoms can form a row that closes on its own image, which is no lone defect. Such forms were set aside, with the hops whose proposed paths pass them, though one such form lies 0.40 eV lower in r²SCAN, at the relaxations' settings. ", "For the Cu interstitial, at the interface: its highest hop along [-101] moves 5 atoms at once, by 8.4 Å in all, in a cell only 8.8 Å wide, so its barrier may depend on that width.", "For the Cu interstitial, at the interface: its highest hop along [1-21] moves 5 atoms at once, by 8.4 Å in all, in a cell only 8.8 Å wide, so its barrier may depend on that width."]}, "run_times": ["search for forms and paths on the learned potential PET-MAD, 3 runs (146 to 148 atoms): 366 to 3,252 s each on 16 vCPUs (AMD EPYC).", "r²SCAN relaxations of forms, paths and saddles in the DFT code, 38 runs (107 to 148 atoms): 43 to 11,386 s each on 8 vCPUs (AMD EPYC, Intel Xeon).", "search for forms and paths on the learned potential PET-MAD, 19 runs (107 to 148 atoms): 2 to 1,938 s each on 8 vCPUs (AMD EPYC, Intel Xeon).", "r²SCAN single point, with a search for lower electronic states, in the DFT code, 9 runs (109 to 148 atoms): 36 to 51 s each on one H200.", "PBEsol stresses of the perfect crystal, for its lattice, in the DFT code (1 atoms): 4 s on 16 vCPUs (AMD EPYC).", "PBEsol single point, with a search for lower electronic states, in the DFT code, 6 runs (107 to 146 atoms): 20 to 28 s each on one H200.", "RPBE stresses of the perfect crystal, for its lattice, in the DFT code (1 atoms): 5 s on 16 vCPUs (AMD EPYC).", "RPBE single point, with a search for lower electronic states, in the DFT code, 5 runs (107 to 146 atoms): 26 to 39 s each on one H200.", "r²SCAN relaxations of forms, paths and saddles in the DFT code, in which at least one calculation stopped for want of memory: 5,384 s on 8 vCPUs (AMD EPYC).", "r²SCAN relaxations of forms, paths and saddles in the DFT code (148 atoms): 6,764 s on 16 vCPUs (Intel Xeon).", "r²SCAN single point, with a search for lower electronic states, in the DFT code, 5 runs (108 to 148 atoms): 42 to 55 s each on one H100.", "PBEsol single point, with a search for lower electronic states, in the DFT code, 6 runs (108 to 148 atoms): 26 to 31 s each on one H100.", "RPBE single point, with a search for lower electronic states, in the DFT code, 7 runs (107 to 148 atoms): 25 to 43 s each on one H100.", "r²SCAN single point, with a search for lower electronic states, in the DFT code, 2 runs (107 atoms): 398 to 479 s each on 16 vCPUs (AMD EPYC)."]}